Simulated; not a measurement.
{"formula": "BaSrTi2O6", "space_group": "Fm-3m", "property": "relaxed structure and ground state", "method": {"name": "vdW-DF3-opt2", "program": "VASP 6.6.1", "in_general": "The crystal is relaxed with density functional theory in VASP, a plane-wave PAW code, using vdW-DF3-opt2, a nonlocal van der Waals functional, with spin. DFT starts from a learned potential's guess (PET-MAD or PET-OMat) where that lies near the starting structure, and from the starting structure too where the guess goes far. A few collinear magnetic orders are tried wherever a moment survives, and the relaxation keeps the starting symmetry unless such an order lowers it. All this is at 0 K, for perfectly ordered crystals, without zero-point energy, spin–orbit coupling or a Hubbard U. VASP gives the energies, forces and stresses, and our own optimiser moves the atoms and the cell, with the stress corrected for the finite cutoff.", "caveats": ["The real crystal has Ba and Sr at random. This is an ordered cubic model of it, in which they alternate."]}, "values": {"volume_Å3_per_atom": 12.33, "density_g_per_cm3": 5.61, "formation_energy_eV_per_atom": -3.386, "band_gap_eV": 1.82, "least_direct_gap_eV": 1.82, "magnetic_order": "none"}, "structure": {"cell": {"a": 7.9}, "sites": [["Ba", "4a", 0, 0, 0], ["Sr", "4b", 0.5, 0.5, 0.5], ["Ti", "8c", 0.25, 0.25, 0.25], ["O", "24d", 0, 0.25, 0.25]], "relaxed_in": "vdW-DF3-opt2", "starting_structure": "a guess, made by putting Sr on some of the Ba sites of a supercell of BaTiO3", "before_relaxation": {"space_group": "Fm-3m", "cell": {"a": 7.899}, "sites": [["Ba", "4a", 0, 0, 0], ["Sr", "4b", 0.5, 0.5, 0.5], ["Ti", "8c", 0.25, 0.25, 0.25], ["O", "24d", 0, 0.25, 0.25]]}}, "notes_on_the_results": {"notes": ["Relaxed BaSrTi₂O₆: space group Fm-3m, 10 atoms in the primitive cell, 12.33 Å³ per atom, 5.61 g/cm³", "Neighbours: Ba has 12 O at 2.79 Å [BaO₁₂ cuboctahedron]. Sr has 12 O at 2.79 Å [SrO₁₂ cuboctahedron]. Ti has 6 O at 1.98 Å [TiO₆ octahedron]. O has 2 Ti at 1.98 Å (180° apart), 2 Ba at 2.79 Å and 2 Sr at 2.79 Å. The shortest Ba–Ti distance is 3.42 Å, Sr–Ti 3.42 Å, Ba–Sr 3.95 Å and Ti–Ti 3.95 Å.", "Formation energy: −3.386 eV per atom, from bcc Ba (space group Im-3m), fcc Sr (space group Fm-3m), ω-Ti (space group P6/mmm; vdW-DF3-opt2 puts this form 12 meV per atom lower than hcp Ti) and O₂ molecules.", "Magnetism: no moments survive from a start with parallel spins.", "Band gap (vdW-DF3-opt2): 1.82 eV, direct, at Γ."]}, "run_times": {"this_calculation": ["The learned potential PET-MAD, first guess at the structure, which DFT may not use (10 atoms): 14 s on 4 vCPUs (AMD EPYC).", "VASP, vdW-DF3-opt2 single point, 2 runs (10 atoms): 44 s (6×6×6 k-mesh) and 84 s (4×4×4 k-mesh, spin-polarised, light settings) on 16 vCPUs (AMD EPYC).", "The learned potential PET-OMat, finite-difference Hessian to precondition DFT's relaxation (10 atoms): 14 s on 4 vCPUs (AMD EPYC).", "VASP, vdW-DF3-opt2 relaxation (10 atoms, 4×4×4 k-mesh, 3 steps): 84 s on 16 vCPUs (Intel Xeon).", "VASP, vdW-DF3-opt2 single point with band energies (10 atoms, 4×4×4 k-mesh, bands at 34 k-points): 44 s on 16 vCPUs (AMD EPYC).", "Together these used 70 vCPU-minutes."]}}